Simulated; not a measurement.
{"formula": "Ba5Pd2Au", "space_group": "I4/mcm", "property": "orbital make-up of the electronic states", "method": {"name": "r²SCAN, with Löwdin's projections of the states", "program": "our DFT code", "known_error": "In our tests on 61 crystals, our DFT code and VASP agreed within 0.05 eV on a centre and 1 point on a share nine times in ten, but another choice of orbitals often changes a share by 10 to 60% of itself, and typically moves a centre by 0.1 eV, or by 0.3 for an early metal's d and 0.7 for a metal's p."}, "notes": ["Our DFT code projects the states on free atoms' orbitals, made orthogonal by Löwdin's method, and our own script averages over energy, so counts and shares are approximate.", "A shell's centre is the mean energy of the middle 80% of its filled states, over all its element's atoms, and its marks are the means around their 10% and 90% points. Its count includes its share of the bonds, so a formally empty shell has one too.", "Energies are from the Fermi level, and states are counted down to −12 eV, or −17 for Ba 5p. A shell may have gaps between its marks, so its centre is a mean and needn't be a level. Weight in a distant band can pull a mark far out, and the centre too.", "Densities of states are of both spins, and are converged to about 5%, except beside narrow peaks and in dips. Those at the Fermi level are averaged over about 0.1 eV, so beside a steep edge they take in its tail.", "The rest of the states lies in shells that aren't named, such as most elements' outer s, or in no orbital, as between the atoms. Most metals' empty p shells aren't projected on, so their neighbours' counts and shares take in part of that weight.", "The empty d shell of Ba is projected on for the shares, and not for the counts.", "The d shell of Ba is wide enough to take in part of the neighbours' states, so its weight at the Fermi level can be too high.", "These states are calculated without spin–orbit coupling, which would split Au 5d and Ba 5p."], "values": {"filled_shells": {"Ba 5p": {"electrons_per_atom": 6.0, "centre_eV": -14.41, "lower_mark_eV": -14.9, "upper_mark_eV": -14.1}, "Pd 4d": {"electrons_per_atom": 9.7, "centre_eV": -2.86, "lower_mark_eV": -3.4, "upper_mark_eV": -2.3}, "Au 5d": {"electrons_per_atom": 9.9, "centre_eV": -4.34, "lower_mark_eV": -4.4, "upper_mark_eV": -4.3}}, "states_at_the_fermi_level_per_eV_per_atom": 0.61, "mean_states_per_eV_per_atom_in_ranges_from_the_fermi_level": {"−1.5 to 0 eV": 0.49, "−0.3 to 0 eV": 0.56, "0 to 0.3 eV": 0.81, "0 to 1.5 eV": 1.23}, "shares_at_the_fermi_level_percent": {"Ba 5d": 72, "Pd 4d": 3, "Au 5d": 1, "the rest": 24}, "states_at_the_fermi_level_per_eV_per_atom_of_its_element": {"Ba 5d": 0.71, "Pd 4d": 0.081, "Au 5d": 0.042}}, "structure": {"cell": {"a": 8.49, "c": 16.064}, "sites": [["Ba", "4c", 0, 0, 0], ["Ba", "16l", 0.1737, 0.6737, 0.1378], ["Pd", "8h", 0.3816, 0.8816, 0], ["Au", "4a", 0, 0, 0.25]], "relaxed_in": "r²SCAN", "starting_structure": "a guess, made by putting other elements into another crystal's structure, and relaxing or resizing it with learned potentials"}, "ground_state": {"method": "r²SCAN", "program": "our DFT code", "energy_above_hull_meV_per_atom": 26, "magnetic_order": "none"}, "notes_on_the_results": {"notes": ["Within 1.5 eV of the Fermi level the density of states, per eV and atom and averaged over about 0.1 eV, is highest (1.78) at +1.15 eV. Within 1.5 eV of the Fermi level it is lowest (0.21) at −1.20 eV."]}, "run_times": {"this_property": ["Our DFT code, r²SCAN single point with density of states, 2 runs (16 atoms, 5×5×5 k-mesh, 9×9×9 k-mesh for the density of states): 50 to 62 s each on 16 vCPUs (Intel Xeon).", "Of these, the runs added for the analysis of the shells (methods run: r²SCAN) used 13 vCPU-minutes.", "Of these, the runs added for the analysis of the Fermi level (methods run: r²SCAN) used 17 vCPU-minutes.", "A calculation may also rest on runs that weren't added for it."]}}